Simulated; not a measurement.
{"series": "Competing phases: a (101) superlattice of rutile TiO₂ and another oxide, with 1 and 3 planes of cations in turn, stress-free", "what_changes": "that oxide", "about": "These values are gathered from the members' own records, and the series may have further members that aren't given here. A pair of members is compared in the methods that have both. The methods disagree on it if two put it in opposite orders, each by more than any stated margin, and it's otherwise too close to tell if one is within that margin. Signs are counted likewise. A percentage is null where the mean size is within the margin. Agreement between methods doesn't show that they're right.", "quantities": [{"quantity": "its energy over the compounds into which it could split, in meV per formula unit", "methods_and_checks": ["DFT in VASP at 0 K, in small ordered cells, from structures that the learned potential PET-MAD proposed. Each functional has its own relaxations, but for HSE06, which is on the r²SCAN+rVV10 structures. For such cells it has no check against measurements."], "members": [{"member": "GeO₂", "r²SCAN+rVV10": 65.5, "PBEsol": 64.0, "LDA": 68.2, "HSE06": 67.1}, {"member": "SnO₂", "r²SCAN+rVV10": 63.7, "PBEsol": 67.2, "LDA": 73.2, "HSE06": 63.8}], "agreement": {"margin": 1.5, "all methods": {"on_each_member's_sign": {"agree": 2, "disagree": 0}, "on_each_pair's_order": {"agree": 0, "disagree": 1}}, "PBEsol against r²SCAN+rVV10": {"on_each_member's_sign": {"agree": 2, "disagree": 0}, "on_each_pair's_order": {"agree": 0, "disagree": 1}, "mean_difference": 1.0, "mean_absolute_difference_as_percent_of_the_mean_size": 3.9, "mean_absolute_difference_in_changes_between_members_as_percent_of_their_mean_size": 277.8}, "LDA against r²SCAN+rVV10": {"on_each_member's_sign": {"agree": 2, "disagree": 0}, "on_each_pair's_order": {"agree": 0, "disagree": 1}, "mean_difference": 6.1, "mean_absolute_difference_as_percent_of_the_mean_size": 9.4, "mean_absolute_difference_in_changes_between_members_as_percent_of_their_mean_size": 377.8}, "HSE06 against r²SCAN+rVV10": {"on_each_member's_sign": {"agree": 2, "disagree": 0}, "on_each_pair's_order": {"agree": 1, "disagree": 0}, "mean_difference": 0.85, "mean_absolute_difference_as_percent_of_the_mean_size": 1.3, "mean_absolute_difference_in_changes_between_members_as_percent_of_their_mean_size": 83.3}}}]}